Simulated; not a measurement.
{"property": "segregation of a dopant, solute or vacancy to a planar fault", "host": "W", "host_structure": "bcc", "fault": "top of the slip by 1/2[1 1 -1] on (1 1 2)", "guest": "Mo on a site of W", "series": ["Guests on sites of W at the top of the slip by 1/2[1 1 -1] on (1 1 2) in bcc W"], "definition": "A segregation energy is that of the cell with the guest at a site, less that with it at the reference, 11.1 Å from the fault's middle. A negative one means that the fault binds the guest. The crystal has slipped by 0.43 of the vector, where its energy is highest, so a negative one lowers the barrier to slip.", "method": "r²SCAN, with plane waves and PAW, in a fixed periodic cell of 102 sites, in which the faults lie 22 Å apart and the guest 9.0 Å from its images. The learned potential PET-MAD, which knows no charge, relaxed 15 starts, with the guest or its neighbours pushed off each site. r²SCAN relaxed every atom, from each ideal site, keeping each start's symmetry, with each atomic plane's centre held sideways. The plane waves faded out smoothly about a cutoff of 450 eV, with Gaussian smearing of 0.2 eV, and energies are taken to zero width. It was relaxed on 4×4×1 k-points, and its energy is on 7×7×2. The DFT code's search for lower electronic states ran on each final structure, on the coarser mesh, and included magnetic ones. PBEsol and RPBE repeated the main sites as single points on r²SCAN's structures, at 330 and 330 eV. The structures were scaled by 0.995 for PBEsol and 1.009 for RPBE, which brings the pure host to that functional's own volume. There is no spin–orbit coupling, and no vibration or temperature. Neighbours are listed out to 3.35 Å, or to 1.22 times the nearest one's distance if that is more.", "known_errors": "These segregation energies haven't been checked against measurements. Wider or longer cells, or denser k-meshes, moved the energies of ten substitutional solutes in nonmagnetic elemental metals by 0.005 eV (5%) on average, and at most by 0.02. Larger cells weren't tried in compounds. A search with three times the starts and no symmetry changed one of 13 cases drawn at random, none of them an interstitial, by over 0.01 eV. That was Ni in TiN, by 0.06, which can leave its site in several directions. A metal's expansion is an estimate, corrected by the finer mesh's stress and a guessed stiffness, and can differ by 0.05 Å from its relaxed structure's.", "segregation_energy_on_the_site_nearest_the_fault's_middle_eV": {"r2SCAN": -0.079, "PBEsol": -0.064, "RPBE": -0.066}, "agreement": "The methods agree on the sign. They span 0.015, or 22% of their mean size.", "sites": [{"height_ang": -0.75, "segregation_energy_eV": {"r2SCAN": -0.079, "PBEsol": -0.064, "RPBE": -0.066}, "r2SCAN": {"without_the_guest": {"neighbours_ang": "2 W at 2.713, 5 W at 2.743, 1 W at 2.869, 3 W at 3.168", "bader_charge_e": -0.03}, "neighbours_ang": "2 W at 2.711, 3 W at 2.741, 2 W at 2.748, 1 W at 2.878, 3 W at 3.168", "move_off_the_site_ang": 0.0, "bader_charge_e": 0.11, "segregation_on_the_coarser_mesh_eV": -0.082}}, {"height_ang": -2.04, "segregation_energy_eV": {"r2SCAN": -0.039, "PBEsol": -0.033, "RPBE": -0.034}, "r2SCAN": {"without_the_guest": {"neighbours_ang": "1 W at 2.736, 4 W at 2.743, 2 W at 2.747, 1 W at 2.869, 1 W at 3.162, 4 W at 3.169", "bader_charge_e": 0.03}, "neighbours_ang": "1 W at 2.726, 6 W at 2.743, 1 W at 2.875, 1 W at 3.159, 4 W at 3.170", "move_off_the_site_ang": 0.01, "bader_charge_e": 0.17, "segregation_on_the_coarser_mesh_eV": -0.039}}, {"height_ang": -3.34, "segregation_energy_eV": {"r2SCAN": -0.03}, "r2SCAN": {"without_the_guest": {"neighbours_ang": "1 W at 2.732, 2 W at 2.738, 5 W at 2.745, 1 W at 3.158, 2 W at 3.163, 3 W at 3.170", "bader_charge_e": 0.01}, "neighbours_ang": "1 W at 2.728, 2 W at 2.735, 3 W at 2.741, 2 W at 2.745, 1 W at 3.158, 2 W at 3.163, 3 W at 3.172", "move_off_the_site_ang": 0.0, "bader_charge_e": 0.17, "segregation_on_the_coarser_mesh_eV": -0.03}}, {"height_ang": -9.8, "segregation_energy_eV": {"r2SCAN": 0.001}, "r2SCAN": {"without_the_guest": {"neighbours_ang": "8 W at 2.744, 6 W at 3.169", "bader_charge_e": 0.0}, "neighbours_ang": "8 W at 2.743, 6 W at 3.169", "move_off_the_site_ang": 0.0, "bader_charge_e": 0.17, "segregation_on_the_coarser_mesh_eV": 0.004}}, {"height_ang": -11.09, "role": "the reference", "stands_at_eV": 0.0, "r2SCAN": {"without_the_guest": {"neighbours_ang": "8 W at 2.744, 6 W at 3.169", "bader_charge_e": 0.0}, "neighbours_ang": "8 W at 2.742, 6 W at 3.169", "move_off_the_site_ang": 0.0, "bader_charge_e": 0.16}}], "relaxation_volume_at_the_reference_from_the_cell's_pressure_r2SCAN_ang3": -0.2, "clean_fault_r2SCAN": {"energy_mJ_per_m2": 2019, "expansion_along_the_normal_ang": 0.19, "volume_for_each_site_ang3": 16.05}, "perfect_crystal_r2SCAN": {"space_group": "Im-3m (229)", "unstrained_cell_to_which_the_indices_refer": {"a_ang": 3.169, "b_ang": 3.169, "c_ang": 3.169, "alpha": 90.0, "beta": 90.0, "gamma": 90.0}, "bulk_modulus_at_fixed_shape_and_sites_GPa": 319}, "structures_r2SCAN": {"about": "The atoms are those nearest the guest, in Å from it, with z along the fault's normal.", "cell_ang": [[0.0, -8.963, 0.0], [8.233, 4.482, 0.0], [0.65, -2.241, 22.181]], "at_a_height_of_-0.75_ang": ["Mo 0.000 0.000 0.000", "W -0.263 2.237 1.509", "W -0.262 -2.238 1.508", "W -0.914 2.240 -1.285", "W 0.915 -0.001 -2.584", "W -0.913 -2.241 -1.286", "W 2.747 -0.001 -0.003", "W -2.749 -0.001 -0.003", "W 0.652 -0.001 2.803", "W 1.831 2.240 -1.289", "W 1.831 -2.241 -1.289", "W -1.828 -0.001 -2.587", "W -2.091 -0.001 2.794", "W 2.475 2.240 1.507", "W 2.476 -2.241 1.508", "W -3.005 -2.239 1.507", "W -3.005 2.238 1.508", "W 3.395 -0.001 2.794", "W 0.001 2.239 -3.865", "W 0.001 -2.241 -3.865", "W -3.658 2.241 -1.289", "W -3.658 -2.242 -1.289", "W 0.006 4.481 0.000", "W 3.660 -0.001 -2.588", "W -1.179 2.241 4.095", "W -1.179 -2.242 4.095", "W 1.566 2.240 4.096", "W 1.566 -2.241 4.096"], "at_the_reference": ["Mo 0.000 0.000 0.000", "W 0.914 0.000 -2.585", "W 2.742 0.000 0.000", "W -0.914 0.000 2.585", "W -2.742 0.000 0.000", "W 0.915 -2.239 1.292", "W -0.915 2.239 -1.292", "W 0.915 2.239 1.292", "W -0.915 -2.239 -1.292", "W 1.829 -2.241 -1.294", "W -1.829 2.241 1.294", "W 1.830 0.000 2.588", "W 1.829 2.241 -1.294", "W -1.829 -2.241 1.294", "W -1.830 0.000 -2.588", "W 0.000 -2.240 -3.880", "W -3.658 0.000 2.586", "W 3.658 0.000 -2.586", "W 0.000 2.240 3.880", "W 0.000 2.240 -3.880", "W 0.000 -2.240 3.880", "W 3.659 -2.240 1.293", "W -3.659 2.240 -1.293", "W 3.659 2.240 1.293", "W -3.659 -2.240 -1.293", "W 0.000 4.482 0.000"]}, "run_times": ["r²SCAN relaxation of the perfect crystal, in the DFT code (1 atoms): 11 s on 8 vCPUs (AMD EPYC).", "r²SCAN single points of the perfect crystal, in the DFT code (17 atoms): 306 s on 8 vCPUs (AMD EPYC).", "r²SCAN relaxations and single points along a slip, in the DFT code, 2 runs (17 atoms): 165 to 1,400 s each on 16 vCPUs (AMD EPYC).", "a search of a guest's sites and forms on the learned potential PET-MAD (102 atoms): 28 s on 16 vCPUs (Intel Xeon).", "r²SCAN runs of the wide cell without a guest, in the DFT code, 2 runs (102 atoms): 270 to 457 s each on 16 vCPUs (AMD EPYC, AMD EPYC 9755).", "r²SCAN relaxation and single point of a guest at one site, in the DFT code, 5 runs (102 atoms): 1,984 to 3,143 s each on 16 vCPUs (AMD EPYC 9755, Intel Xeon 6975P-C).", "PBEsol search for the perfect crystal's volume, in the DFT code (1 atoms): 5 s on 8 vCPUs (AMD EPYC).", "PBEsol single points on r²SCAN's structures, in the DFT code, 3 runs (102 atoms): 617 to 822 s each on 16 vCPUs (AMD EPYC 9755, Intel Xeon 6975P-C).", "RPBE search for the perfect crystal's volume, in the DFT code (1 atoms): 5 s on 8 vCPUs (AMD EPYC).", "RPBE single points on r²SCAN's structures, in the DFT code, 3 runs (102 atoms): 723 to 1,205 s each on 16 vCPUs (AMD EPYC 9755, Intel Xeon 6975P-C)."]}